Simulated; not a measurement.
{"subject": "Segregation of Mg to the Σ9 (114)[1-10] symmetric tilt boundary of Ir (fcc)", "series": ["Guests at the Σ9 (114)[1-10] symmetric tilt boundary of Ir (fcc), in which the guest changes", "Mg at the grain boundaries of Ir (fcc), in which the boundary changes", "Mg at the Σ9 (114)[1-10] symmetric tilt boundary of fcc metals, in which the host changes"], "method": "Plane-wave PAW r²SCAN, at a cutoff of 570 eV, with no spin–orbit coupling, zero-point energy or entropy. The periodic cell has 200 sites and one guest for every 1.25 nm² of the boundary, 10.9 Å from its images. Its size is fixed, and its second boundary, whose atoms are held, is 11.6 Å away. The learned potential PET-MAD proposed forms at the boundary from 31 starts. r²SCAN relaxed 7 of those forms, mostly the likeliest to be lowest. The perfect crystal, in a cell of 108 sites, was searched likewise. The starts had the guest both on sites and in holes, and an atom that it replaces goes to the perfect crystal. A guest beside a vacancy wasn't tried, and a large one may lie lower there. Relaxations ran to 0.015 eV/Å, looser than the program's default, on 4 k-points with a Gaussian smearing of 0.25 eV. Each energy is a single point on 21 k-points, at a smearing of 0.15 eV, with a search for lower electronic states, extrapolated to no smearing. In those the program solves a few k-points and interpolates to the rest, which isn't its default, and the search's trials take a coarser mesh. The other cells' meshes are about as dense. The other methods are such single points on r²SCAN's lowest structures, scaled to their own volume of Ir: PBEsol (330 eV, lengths × 0.9959) and RPBE (330 eV, lengths × 1.011). Neighbours are an element's atoms up to 1.25 times as far as its nearest. A segregation energy is a form's energy less that of the guest's lowest form in the perfect crystal, so a negative one means that the boundary binds it. Whether the guest would dissolve or precipitate isn't tested.", "known_errors": "In our tests on 14 cases in metals, twice the area moved the lowest segregation energy by 0.04 eV on average (6% of the mean size, and at most 0.20 eV), and the change in the work of separation by 0.05 eV on average (5% of the mean size, and at most 0.39 eV). Harder searches on other potentials found a form over 0.05 eV lower, in the bulk or at the boundary, in none of 40 random cases, and on the faces in 1 of 40.", "lab_check": "This sort missed its lab check, of segregation energies in metals. Differences between guests' enthalpies in one metal were off by 0.43 eV, or 139% of their measured size. The median of three of our higher-energy boundaries stood for a polycrystal. Ours is the lowest site's energy at 0 K, while a measurement is made hot, and averages over many sites.", "clean_boundary": {"method": "r²SCAN", "crystal": "fcc", "sigma": 9, "disorientation_deg": 38.94, "energy_J_m2": 1.63, "excess_volume_A": 0.31, "work_of_separation_J_m2": 4.76, "roomiest_hole_radius_A": 2.07, "roomiest_hole_radius_in_the_bulk_A": 1.92, "repeat_in_coincidence_cells": 1, "found_by": "A search of 18,417 trials on interatomic potentials, ranked by the learned PET-MAD, varied the grains' slide, the boundary's number of atoms and its repeat, at the crystal's composition. r²SCAN relaxed the lowest candidates, and this is the lowest of those that ended soundly, or the simplest that ties with it. Another form lies within 3% of its energy."}, "in_the_perfect_crystal": [{"form": "in place of Ir", "r²SCAN": {"site_without_the_guest": {"neighbours": "12 Ir at a mean 2.72 Å", "Voronoi_volume_A3": 14.2}, "guest_to_neighbours_A": {"Ir": [2.73, 2.73, 2.73, 2.73, 2.73, 2.73, 2.73, 2.73, 2.73, 2.73, 2.73, 2.73]}, "guest_Voronoi_volume_A3": 14.4, "largest_move_of_the_host_A": 0.02, "guest_Bader_charge_e": 1.64}}], "at_the_boundary": [{"form": "in place of Ir, 2.2 Å from the plane (the roomiest site)", "such_places_per_nm2": 3.19, "r²SCAN": {"site_without_the_guest": {"neighbours": "11 Ir at a mean 2.76 Å", "Voronoi_volume_A3": 15.8}, "guest_to_neighbours_A": {"Ir": [2.67, 2.75, 2.75, 2.76, 2.76, 2.85, 2.87, 2.87, 2.9, 2.96, 2.96, 3.28, 3.28]}, "guest_Voronoi_volume_A3": 16.5, "largest_move_of_the_host_A": 0.14, "guest_Bader_charge_e": 1.66, "segregation_energy_eV": -0.73}}, {"form": "in place of Ir, 0.9 Å from the plane", "such_places_per_nm2": 3.19, "r²SCAN": {"site_without_the_guest": {"neighbours": "10 Ir at a mean 2.71 Å", "Voronoi_volume_A3": 15.4}, "guest_off_that_site_A": 0.31, "guest_to_neighbours_A": {"Ir": [2.68, 2.71, 2.72, 2.72, 2.78, 2.78, 2.79, 2.79, 2.98, 2.98, 3.06, 3.06]}, "guest_Voronoi_volume_A3": 16.1, "largest_move_of_the_host_A": 0.18, "guest_Bader_charge_e": 1.65, "segregation_energy_eV": -0.5}}, {"form": "in place of Ir, 0.6 Å from the plane", "such_places_per_nm2": 3.19, "r²SCAN": {"site_without_the_guest": {"neighbours": "13 Ir at a mean 2.85 Å", "Voronoi_volume_A3": 15.4}, "guest_to_neighbours_A": {"Ir": [2.74, 2.74, 2.75, 2.76, 2.77, 2.77, 2.84, 2.84, 2.85, 2.85, 3.07, 3.16, 3.16]}, "guest_Voronoi_volume_A3": 16.0, "largest_move_of_the_host_A": 0.1, "guest_Bader_charge_e": 1.65, "segregation_energy_eV": -0.48}}, {"form": "in place of Ir, 0.8 Å from the plane", "such_places_per_nm2": 3.19, "r²SCAN": {"site_without_the_guest": {"neighbours": "11 Ir at a mean 2.76 Å", "Voronoi_volume_A3": 15.6}, "guest_to_neighbours_A": {"Ir": [2.73, 2.73, 2.76, 2.76, 2.76, 2.76, 2.76, 2.84, 2.93, 2.93, 3.0]}, "guest_Voronoi_volume_A3": 16.6, "largest_move_of_the_host_A": 0.14, "guest_Bader_charge_e": 1.64, "segregation_energy_eV": -0.36}}, {"form": "in place of Ir, 0.5 Å from the plane", "such_places_per_nm2": 3.19, "r²SCAN": {"site_without_the_guest": {"neighbours": "11 Ir at a mean 2.72 Å", "Voronoi_volume_A3": 15.0}, "guest_to_neighbours_A": {"Ir": [2.58, 2.58, 2.65, 2.65, 2.69, 2.69, 2.77, 2.78, 2.99, 2.99, 3.01]}, "guest_Voronoi_volume_A3": 15.4, "largest_move_of_the_host_A": 0.09, "guest_Bader_charge_e": 1.63, "segregation_energy_eV": -0.3}}, {"form": "in place of Ir, 1.8 Å from the plane", "such_places_per_nm2": 3.19, "r²SCAN": {"site_without_the_guest": {"neighbours": "12 Ir at a mean 2.79 Å", "Voronoi_volume_A3": 15.4}, "guest_to_neighbours_A": {"Ir": [2.76, 2.76, 2.78, 2.78, 2.78, 2.78, 2.79, 2.87, 2.87, 2.9, 2.9, 2.9]}, "guest_Voronoi_volume_A3": 15.9, "largest_move_of_the_host_A": 0.09, "guest_Bader_charge_e": 1.65, "segregation_energy_eV": -0.23}}, {"form": "in place of Ir, 3.7 Å from the plane (the tightest site)", "such_places_per_nm2": 3.19, "r²SCAN": {"site_without_the_guest": {"neighbours": "12 Ir at a mean 2.71 Å", "Voronoi_volume_A3": 14.1}, "guest_to_neighbours_A": {"Ir": [2.62, 2.64, 2.65, 2.71, 2.71, 2.74, 2.75, 2.75, 2.78, 2.79, 2.84, 2.84]}, "guest_Voronoi_volume_A3": 14.4, "largest_move_of_the_host_A": 0.08, "guest_Bader_charge_e": 1.64, "segregation_energy_eV": 0.15}}], "lowest_form": {"segregation_energy_eV": {"r²SCAN": -0.73, "PBEsol": -0.79, "RPBE": -0.75}, "agreement": "The methods agree on the sign. In r²SCAN, PBEsol and RPBE the boundary binds the guest. They span 0.06 eV, or 8% of the largest."}, "cohesion": {"method": "The cell is parted at the weakest cut that was found for the clean boundary (others may be as weak) by 13 Å of vacuum, with a dipole correction, and relaxed. The change in the work of separation is the guest's energy on the faces less that in its lowest form at the boundary (Rice and Wang's measure), so a positive one strengthens it and a negative one embrittles it. This is ideal brittle parting, with no plasticity, and it matters only as far as the guest gathers there. r²SCAN relaxed 4 of the potential's forms on the faces.", "lab_check": "This sort passed its lab check, of the sign of a guest's effect on cohesion in metals. Most of those measurements are loose, and the size of the change is unchecked.", "doubts": ["Some of these results are doubtful; see the notes after them."], "with_the_guest_in_its_lowest_form_on_or_just_under_either_face": {"form": "added, in the outermost plane of a face", "r²SCAN": {"guest_to_neighbours_A": {"Ir": [2.66, 2.66, 2.77, 2.77, 2.93]}, "largest_move_of_the_host_A": 0.06, "guest_Bader_charge_e": 1.54, "change_in_work_function_eV": -0.42, "segregation_energy_eV": -1.43}, "change_in_work_of_separation_eV_per_guest": {"r²SCAN": -0.7, "PBEsol": -0.9, "RPBE": -0.5}, "at_this_coverage": {"r²SCAN": {"J_m2": -0.09, "percent_of_the_clean_work": -1.9}}, "agreement": "The methods agree on the sign. In r²SCAN, PBEsol and RPBE it lowers the work of separation of the boundary. They span 0.40 eV, or 44% of the largest."}, "with_the_guest_left_where_that_cut_finds_it": {"form": "in place of Ir, 1.8 Å beneath the outermost plane of a face, though open to the vacuum", "r²SCAN": {"site_without_the_guest": {"neighbours": "10 Ir at a mean 2.75 Å"}, "guest_off_that_site_A": 0.56, "guest_to_neighbours_A": {"Ir": [2.76, 2.79, 2.79, 2.81, 2.82, 2.87, 2.87, 3.16, 3.23, 3.23]}, "largest_move_of_the_host_A": 0.16, "guest_Bader_charge_e": 1.62, "change_in_work_function_eV": -0.02, "segregation_energy_eV": -0.72}, "change_in_work_of_separation_eV_per_guest": {"r²SCAN": 0.01, "PBEsol": -0.01, "RPBE": 0.06}, "at_this_coverage": {"r²SCAN": {"J_m2": 0.0, "percent_of_the_clean_work": 0.0}}, "agreement": "In RPBE it raises the work of this parting, which isn't the easiest. In r²SCAN and PBEsol the value is within 0.05 eV of zero. They span 0.07 eV, or 117% of the largest."}, "notes_on_the_results": {"doubts": ["The parted cell's thin grains or its second boundary changed as it relaxed. "]}}, "structure": {"about": "The lowest form at the boundary, relaxed in r²SCAN, in Å, from the guest outwards. The boundary is normal to z.", "cell": [[10.875, 0.0, 0.0], [5.438, 11.535, 0.0], [0.0, 0.0, 23.283]], "atoms": "Mg 0.00 0.00 0.00; Ir 0.00 2.65 0.35; Ir 1.39 -2.09 1.12; Ir -1.39 -2.10 1.12; Ir -2.75 -0.12 -0.25; Ir 2.75 -0.12 -0.25; Ir 0.00 -0.54 2.80; Ir 1.36 1.79 -1.78; Ir -1.37 1.79 -1.78; Ir 0.00 -2.66 -1.16; Ir 1.35 -0.73 -2.53; Ir -1.35 -0.73 -2.53; Ir 1.34 1.76 2.42; Ir -1.35 1.76 2.42; Ir 2.70 2.56 0.34; Ir -2.71 2.56 0.34; Ir 2.72 -0.47 2.74; Ir -2.72 -0.47 2.74; Ir 2.70 -2.66 -1.17; Ir -2.71 -2.66 -1.17; Ir 0.00 1.18 -4.04; Ir 4.08 -2.05 1.09; Ir -4.09 -2.05 1.09; Ir 1.36 4.41 -1.06; Ir -1.37 4.41 -1.06; Ir 4.07 1.77 -1.77; Ir -4.08 1.77 -1.77; Ir 1.36 -4.61 0.13; Ir -1.36 -4.61 0.13; Ir -1.36 -2.71 3.80; Ir 1.36 -2.71 3.80; Ir 4.07 -0.74 -2.55; Ir -4.07 -0.74 -2.55; Ir 0.00 3.71 -3.22; Ir 0.00 1.64 4.65; Ir 1.35 -3.26 -3.47; Ir -1.36 -3.26 -3.47; Ir 0.00 -1.34 -4.79; Ir 2.72 1.18 -4.06; Ir -2.72 1.18 -4.06; Ir 4.07 1.85 2.45; Ir -4.08 1.85 2.45; Ir 1.36 4.70 1.50; Ir -1.37 4.70 1.50; Ir 0.00 -4.72 2.50; Ir -5.44 -0.09 -0.22; Ir 0.00 -0.91 5.39; Ir 0.00 4.10 3.63; Ir 2.72 3.71 -3.23; Ir -2.73 3.71 -3.23; Ir 2.71 1.64 4.66; Ir -2.72 1.64 4.66; Ir 0.00 -5.20 -2.20; Ir 2.72 -1.34 -4.81; Ir -2.73 -1.34 -4.81; Ir 5.43 2.56 0.34; Ir 2.72 -4.75 2.52; Ir -2.72 -4.75 2.52; Ir 2.72 -0.91 5.35; Ir -2.72 -0.91 5.35; Ir 4.07 4.39 -1.06; Ir -5.44 -0.44 2.73; Ir 2.72 4.10 3.64; Ir -2.72 4.10 3.64; Ir -4.08 -4.59 0.13; Ir 4.08 -2.69 3.77; Ir -5.44 -2.67 -1.18; Ir -4.08 -2.69 3.77; Ir 2.71 -5.18 -2.20; Ir -2.71 -5.18 -2.20; Ir -4.08 -3.27 -3.48; Ir 4.08 4.67 1.50; Ir 1.36 3.08 -5.50; Ir -1.36 3.08 -5.50; Ir 1.36 0.53 -6.29; Ir -1.36 0.53 -6.29; Ir 5.44 1.18 -4.05; Ir 0.00 -3.95 -5.72; Ir 1.35 3.57 5.90; Ir -1.36 3.57 5.90; Ir 1.35 0.96 6.84; Ir -1.36 0.96 6.84; Ir 0.00 -3.48 6.14; Ir 5.43 3.71 -3.23; Ir 5.43 1.64 4.67; Ir 1.36 5.66 -4.49; Ir -1.36 5.66 -4.49; Ir 1.36 -5.39 4.83; Ir -1.36 -5.39 4.83; Ir -5.44 -1.34 -4.80; Ir 1.36 -2.02 -6.97; Ir -1.36 -2.02 -6.97; Ir 2.71 -3.95 -5.73; Ir -2.72 -3.95 -5.73; Ir 4.08 3.09 -5.51; Ir 4.08 0.54 -6.30; Ir -4.08 0.54 -6.30; Ir 2.72 -3.47 6.14; Ir -2.73 -3.47 6.14; Ir -5.44 -4.72 2.51; Ir -5.44 -0.91 5.35; Ir 5.44 4.09 3.64; Ir -5.44 -5.19 -2.21; Ir 1.36 -1.56 7.59; Ir -1.37 -1.56 7.59; Ir 4.07 3.57 5.90; Ir 4.07 0.97 6.84; Ir -4.08 0.97 6.84; Ir 6.80 4.39 -1.06; Ir -6.80 -4.59 0.13; Ir 0.00 2.31 -7.90; Ir 4.07 5.65 -4.49; Ir -4.08 -5.39 4.83; Ir -6.80 -3.27 -3.48; Ir 4.07 -2.03 -6.96; Ir -4.07 -2.02 -6.96; Ir 6.80 4.67 1.50; Ir 0.00 5.00 -6.81; Ir 0.00 2.90 8.16; Ir 2.72 2.31 -7.90; Ir -2.72 2.31 -7.90; Ir 4.08 -1.56 7.58; Ir -4.08 -1.56 7.58; Ir -5.44 -3.95 -5.73; Ir 2.72 5.00 -6.81; Ir -2.72 5.00 -6.81; Ir -5.44 -3.47 6.14; Ir 1.36 0.04 -8.91; Ir -1.36 0.04 -8.91; Ir 0.00 5.49 7.15; Ir 2.72 2.90 8.16; Ir -2.72 2.90 8.16; Ir 0.00 0.37 9.09; Ir 1.36 -4.49 -7.98; Ir -1.36 -4.49 -7.98; Ir 6.79 3.08 -5.51; Ir 2.71 5.49 7.15; Ir -2.72 5.49 7.15; Ir 0.00 -2.27 -9.18; Ir 1.36 -4.10 8.42; Ir -1.36 -4.10 8.42; Ir 2.72 0.37 9.09; Ir -2.72 0.37 9.09; Ir 6.79 3.57 5.90; Ir 4.07 0.04 -8.91; Ir -4.08 0.04 -8.91; Ir 2.72 -2.27 -9.18; Ir -2.72 -2.27 -9.18; Ir 5.43 2.31 -7.90; Ir 6.80 5.65 -4.49; Ir -6.80 -5.39 4.83; Ir -4.08 -4.49 -7.98; Ir 5.44 5.00 -6.80; Ir 0.00 -2.15 9.86; Ir 1.36 4.38 -9.12; Ir -1.36 4.38 -9.12; Ir -4.08 -4.10 8.42; Ir 5.43 2.90 8.16; Ir 2.72 -2.15 9.86; Ir -2.72 -2.15 9.86; Ir 5.44 5.49 7.15; Ir 5.43 0.37 9.09; Ir 1.36 4.82 9.44; Ir 0.00 1.64 -10.56; Ir -1.36 4.82 9.44; Ir 1.36 2.30 10.47; Ir -1.36 2.30 10.47; Ir -5.44 -2.27 -9.18; Ir 4.07 4.38 -9.12; Ir 2.72 1.64 -10.56; Ir -2.72 1.64 -10.56; Ir 0.00 -5.03 -10.14; Ir 4.08 4.82 9.44; Ir -6.80 -4.49 -7.98; Ir -5.44 -2.15 9.86; Ir 4.07 2.30 10.47; Ir -4.08 2.30 10.47; Ir 1.36 -0.29 11.40; Ir -1.36 -0.29 11.40; Ir -6.80 -4.10 8.42; Ir 0.00 -4.77 10.59; Ir 2.72 -5.03 -10.14; Ir -2.72 -5.03 -10.14; Ir 1.36 -2.92 -11.31; Ir -1.36 -2.92 -11.31; Ir 2.72 -4.77 10.60; Ir -2.72 -4.77 10.60; Ir 5.43 1.64 -10.56; Ir 4.07 -0.29 11.39; Ir -4.08 -0.29 11.39; Ir 6.79 4.38 -9.12; Ir 0.00 4.22 -11.49; Ir -4.08 -2.92 -11.31; Ir 2.72 4.22 -11.49; Ir -2.72 4.22 -11.49; Ir -5.44 -5.03 -10.14; Ir 6.79 4.82 9.44; Ir -5.44 -4.77 10.60; Ir 5.43 4.22 -11.49; Ir -6.80 -2.92 -11.31"}, "run_times": ["relaxations with the learned potential PET-MAD, which propose the guest's sites, 3 runs (108 to 200 atoms): 93 to 286 s each on 16 vCPUs (AMD EPYC).", "r²SCAN relaxation, 3 runs (108 to 109 atoms): 135 to 488 s each on 8 vCPUs (AMD EPYC).", "r²SCAN single point, with a search for lower electronic states, in the DFT code, 2 runs (108 atoms): 302 to 564 s each on 16 vCPUs (AMD EPYC).", "PBEsol stresses of the perfect crystal, for its lattice, in the DFT code (1 atoms): 5 s on 16 vCPUs (AMD EPYC).", "PBEsol single point, with a search for lower electronic states, in the DFT code, 2 runs (108 atoms): 139 to 236 s each on 8 vCPUs (AMD EPYC).", "RPBE stresses of the perfect crystal, for its lattice, in the DFT code (1 atoms): 5 s on 16 vCPUs (AMD EPYC).", "RPBE single point, with a search for lower electronic states, in the DFT code, 2 runs (108 atoms): 145 to 300 s each on 8 vCPUs (AMD EPYC).", "r²SCAN relaxation, 2 runs (200 atoms): 14 to 30 s each on one H200.", "r²SCAN relaxation, 8 runs (200 atoms): 396 to 1,268 s each on 16 vCPUs (AMD EPYC, AMD EPYC 9755, Intel Xeon).", "r²SCAN single point, with a search for lower electronic states, in the DFT code, 2 runs (200 atoms): 70 to 125 s each on one H200.", "r²SCAN single point, with a search for lower electronic states, in the DFT code, 9 runs (200 to 201 atoms): 74 to 145 s each on one H100.", "PBEsol single point, with a search for lower electronic states, in the DFT code, 3 runs (200 to 201 atoms): 29 to 43 s each on one H100.", "PBEsol single point, with a search for lower electronic states, in the DFT code, 2 runs (200 atoms): 32 to 39 s each on one H200.", "RPBE single point, with a search for lower electronic states, in the DFT code, 3 runs (200 to 201 atoms): 30 to 52 s each on one H100.", "RPBE single point, with a search for lower electronic states, in the DFT code, 2 runs (200 atoms): 35 to 47 s each on one H200.", "r²SCAN relaxation, 5 runs (200 to 201 atoms): 28 to 38 s each on one H100."]}